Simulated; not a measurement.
{"reaction": "Al(C2H5)3 + Br → Al(C2H4)(C2H5)2 + HBr", "what": "Abstraction in the gas: Br takes H from C.", "about": "One reaction of two uncharged molecules in the gas. The first is a precursor for atomic layer or chemical vapour deposition, a fragment of one or the product of its earlier exchanges, and the other a co-reactant, etchant, by-product or radical that it may meet. Such reactions run where doses overlap, and are only analogues of those on a surface. The reaction was listed by rule, so the same pair may react faster in another way, and its molecules may never have been made. Each is taken as a monomer, though some, such as BH3 and many of Al's, dimerise. Formulas show which atoms are joined, and no multiple bonds.", "method": {"program": "PySCF 2.15.1, in Gaussian basis sets with density fitting. Elements beyond Kr have scalar-relativistic core potentials, and lighter ones no relativity.", "search": "The learned potential OrbMol-v2 searched each molecule's shapes, conformers and spins. It sought the path from random guesses with the bonds half made, and by drawing the free molecules together, and followed each saddle down on both sides. Isomers of one complex are taken to interconvert freely.", "structures": "The lowest few forms of each molecule and the lowest path's saddles were relaxed in ωB97X-D3(BJ), in def2-TZVP with def2-SVP on C and H. So were that path's intermediates, and the reactants' complex and the deepest one where the potential binds them by over 34 kJ/mol, in one whole spin. That functional also gave the harmonic vibrations (by finite differences), the dipoles, the Mayer bond orders and the Hirshfeld charges, whose free atoms are spherical, spin-restricted Hartree–Fock ones.", "energies": "Single points on those structures in def2-TZVPD, with no counterpoise correction. ωB97M-V is the main method, and each molecule has the spin that is lowest in it. Open shells are unrestricted, and so is a singlet saddle, pair's complex or molecule with a partly filled d shell, where ωB97X-D3(BJ) finds that lower. Those states were tested for stability only in that functional, from which the others start. The d⁰ molecules of Cr, Ru and Os were tested too, unless a doubt says otherwise, but are taken as open shells only where all four functionals prefer that by 8 kJ/mol or more, since exact exchange favours it. Other singlet molecules are restricted and untested. r²SCAN has no exact exchange, and usually puts barriers too low. Spin–orbit coupling is left out, but for the levels of free O, OH and halogen atoms, which are from separate first-order PBE0 runs in our DFT code.", "CCSD(T)": "On restricted Hartree–Fock orbitals with a frozen core, in def2-TZVPP, plus MP2's change on going to def2-QZVPP. It isn't extrapolated to a complete basis. Transition metals' outer s and p shells, and the d shells of Ga to Br and In to I, are correlated in these valence bases with no counterpoise correction, which overbinds their saddles and complexes (by up to 26 kJ/mol, or 39%, in a few tests in MP2).", "thermal_terms": "Ideal gases at 1 bar, of rigid rotors with unscaled harmonic vibrations, each in one conformer. The entropy of modes under about 100 cm⁻¹ is damped by Grimme's formula. All the methods share these terms.", "rates": "Transition-state theory from the free reactants over each saddle, with Eckart's tunnelling. That is in series with their meeting, as hard spheres 5 Å across, and with the products' parting, by detailed balance with such a meeting (or for a single product, with its falling apart at kT/h). They're forward rates, in the limit of high pressure, with any complex in a steady state. An error of 10 kJ/mol changes one eightfold at 300 °C. The shared entropies' error can be tenfold too, and isn't in the spread."}, "known_errors": ["Against measurements on small molecules, ωB97M-V missed three of our five marks. Its reaction enthalpies are off by 7 kJ/mol on average (8%) in 27 cases with no transition metal, which passed, and by 20 (24%) in 14 with one, which missed. Its 16 rates of abstraction are off threefold on average, which passed. Its 12 other rates are off twentyfold, and their changes between like cases by 106%, which missed. The worst are its only two of transition metals: Ti(NMe2)4 with NH3 is ten million times too slow, for no known reason, and Fe(CO)4 with H2, which changes spin, 20,000 times too fast. Its 20 activation energies are off by 7 kJ/mol (42%), which missed. In that order CCSD(T), which lacks that Ti case, is off by 6%, 16%, elevenfold, eightfold and 21%. Four more cases have no calculated rate. Nearly all the rates are of silanes and germanes, and none is of Mo, W, Ru, Rh or Ir, nor of an exchange between centres, a silylation, an addition to an oxo or a transfer of O.", "In 47 random cases with a rate, most of them small, a separate search from other random starts gave one over ten times higher in 1 (2%), by 300,000 times, and over ten times lower in 2.", "DFT refines only the potential's lowest saddle for a stage, unless that fails. "], "molecules": {"Al(C2H5)3": {"spin": "singlet", "reacting_bonds": ["C–H 1.10 Å, order 0.96"], "charges_e": ["Al +0.57", "C -0.12"], "dipole_D": 0.0, "symmetry_number": 3}, "Br": {"spin": "doublet", "dipole_D": 0.0, "symmetry_number": 1}, "Al(C2H4)(C2H5)2": {"spin": "doublet", "charges_e": ["Al +0.48"], "dipole_D": 0.46, "symmetry_number": 2}, "HBr": {"spin": "singlet", "reacting_bonds": ["Br–H 1.42 Å, order 0.99"], "charges_e": ["Br -0.10"], "dipole_D": 0.95, "symmetry_number": 1}}, "reaction_enthalpy_at_298_K_kJ_mol": {"ωB97M-V": 1.5, "PW6B95-D3(BJ)": -13.5, "PBE0-D3(BJ)": -13.6, "r²SCAN-D4": -25.2, "CCSD(T)": -3.2, "range": "26.7 kJ/mol, 234% of their mean size", "signs": "too near zero to tell"}, "of_which_zero_point_kJ_mol": -15.8, "reaction_entropy_at_298_K_J_mol_K": 18.6, "ωB97M-V_reaction_free_energy_at_1_bar_kJ_mol": {"100 °C": -6.0, "200 °C": -9.0, "300 °C": -12.2, "400 °C": -15.5}, "paths": [{"whole_spin": "doublet", "tries": 224, "path": "The lowest found. A lower one may exist.", "stages": [{"imaginary_mode_cm-1": "192i", "enthalpy_over_the_free_reactants_at_298_K_kJ_mol": {"ωB97M-V": -3.4, "PW6B95-D3(BJ)": -26.0, "PBE0-D3(BJ)": -31.4, "r²SCAN-D4": -45.7, "range": "42.3 kJ/mol, 159% of their mean size", "signs": "agree"}, "of_which_zero_point_kJ_mol": -12.0, "entropy_at_298_K_J_mol_K": -140.6, "parting": ["C–H 1.76 Å, order 0.20"], "forming": ["Br–H 1.53 Å, order 0.69"], "other_bonds_between_the_two": ["Al–Br 2.98 Å, order 0.26"], "charge_on_the_first_reactants_atoms_e": 0.1, "spin_on_them": 0.85, "structure_Å": "Al 0.00 0.00 0.00; C 1.30 0.37 1.41; H 2.31 0.33 0.96; H 1.16 1.41 1.75; C 1.22 -0.59 2.61; H 1.98 -0.36 3.37; H 1.37 -1.64 2.30; H 0.24 -0.53 3.10; C -0.60 1.07 -1.52; H 0.22 1.10 -2.26; H -0.74 2.11 -1.18; C -1.88 0.55 -2.19; H -2.73 0.56 -1.48; H -2.18 1.17 -3.05; H -1.77 -0.48 -2.55; C 0.04 -2.06 -0.52; H -0.06 -2.13 -1.61; H 0.94 -2.50 -0.07; C -1.14 -1.86 0.29; H -2.11 -1.90 -0.22; H -1.13 -2.27 1.31; H -1.77 -0.40 1.05; Br -2.28 0.90 1.69"}], "lowest_complexes_found": [{"what": "the reactants' complex", "enthalpy_over_the_free_reactants_at_298_K_kJ_mol": {"ωB97M-V": -165.7, "PW6B95-D3(BJ)": -182.4, "PBE0-D3(BJ)": -185.3, "r²SCAN-D4": -202.5, "range": "36.8 kJ/mol, 20% of their mean size", "signs": "agree"}, "entropy_at_298_K_J_mol_K": -107.4, "parting": ["C–H 1.10 Å, order 0.96"], "forming": ["Br–H 3.24 Å, order 0.00"], "other_bonds_between_the_two": ["Al–Br 2.30 Å, order 1.05"], "charge_on_the_first_reactants_atoms_e": 0.25, "spin_on_them": 0.97}]}], "rates": {"°C": [100, 200, 300, 400], "log10_rate_constant_cm3_per_molecule_and_s": {"ωB97M-V": [-13.2, -13.1, -12.9, -12.8], "PW6B95-D3(BJ)": [-10.2, -10.6, -10.9, -11.0], "PBE0-D3(BJ)": [-9.7, -10.1, -10.4, -10.6], "r²SCAN-D4": [-9.5, -9.5, -9.6, -9.7], "range": [3.7, 3.6, 3.3, 3.1]}, "ωB97M-V_log10_chance_per_collision": [-3.7, -3.6, -3.5, -3.4], "ωB97M-V_limited_at_300_°C_by": "a saddle", "ωB97M-V_tunnelling_factor_at_the_highest_saddle": [1.0, 1.0, 1.0, 1.0]}, "doubts": ["Some of these results are doubtful; see the notes after them."], "notes_on_the_results": {"doubts": ["Its highest saddle lies below the free reactants in electronic energy, where transition-state theory overstates the rate. No barrier was sought on the way into the complex before it.", "At 100 °C and 1 bar a complex's free energy in ωB97M-V is 120 kJ/mol under both the free reactants' and the products'. So once collisions have cooled it the pair can be held there, and the products may come far more slowly than this rate, which counts only free reactants."]}, "run_times": ["search over shapes, conformers and spins, with the learned potential OrbMol-v2, 3 runs (2 to 22 atoms): 14 to 98 s each on 4 vCPUs (AMD EPYC).", "ωB97X-D3(BJ) relaxations and vibrations, and single points in four functionals, in PySCF, 2 runs (21 to 22 atoms): 856 to 1,233 s each on 8 vCPUs (AMD EPYC, Intel Xeon).", "ωB97X-D3(BJ) relaxations and vibrations, and single points in four functionals, in PySCF, 2 runs (1 to 2 atoms): 7 to 10 s each on 4 vCPUs (AMD EPYC).", "search for a reaction's path, with the learned potential OrbMol-v2, 2 runs (23 atoms): 1,131 to 1,169 s each on 16 vCPUs (AMD EPYC).", "ωB97X-D3(BJ) saddle search and vibrations, and single points in four functionals, in PySCF (23 atoms): 3,969 s on 8 vCPUs (Intel Xeon).", "ωB97X-D3(BJ) relaxation of a complex, its vibrations, and single points in four functionals, in PySCF (23 atoms): 3,289 s on 8 vCPUs (AMD EPYC).", "CCSD(T) in a triple-zeta basis, and MP2 in that and a quadruple-zeta one, in PySCF, 2 runs (21 to 22 atoms): 1,993 to 12,294 s each on 32 vCPUs (AMD EPYC).", "CCSD(T) in a triple-zeta basis, and MP2 in that and a quadruple-zeta one, in PySCF, 2 runs (1 to 2 atoms): 5 to 6 s each on 4 vCPUs (AMD EPYC)."]}